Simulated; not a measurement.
{"subject": "Segregation of Rh to the Σ3 (111)[1-10] symmetric tilt boundary of Mo (bcc)", "series": ["Guests at the Σ3 (111)[1-10] symmetric tilt boundary of Mo (bcc), in which the guest changes", "Rh at the grain boundaries of Mo (bcc), in which the boundary changes", "Rh at the Σ3 (111)[1-10] symmetric tilt boundary of bcc metals, in which the host changes"], "method": "Plane-wave PAW r²SCAN, at a cutoff of 450 eV, with no spin–orbit coupling, zero-point energy or entropy. The periodic cell has 120 sites and one guest for every 0.69 nm² of the boundary, 8.9 Å from its images. Its size is fixed, and its second boundary, whose atoms are held, is 13.9 Å away. The learned potential PET-MAD proposed forms at the boundary from 24 starts. r²SCAN relaxed 6 of those forms, mostly the likeliest to be lowest. The perfect crystal, in a cell of 128 sites, was searched likewise. The starts had the guest both on sites and in holes, and an atom that it replaces goes to the perfect crystal. The boundary has more symmetry than the whole cell, so some of the forms that were relaxed may be near copies. Only the lowest of any that match is listed. A guest beside a vacancy wasn't tried, and a large one may lie lower there. Relaxations ran to 0.015 eV/Å, looser than the program's default, on 6 k-points with a Gaussian smearing of 0.25 eV. Each energy is a single point on 30 k-points, at a smearing of 0.15 eV, with a search for lower electronic states, extrapolated to no smearing. In those the program solves a few k-points and interpolates to the rest, which isn't its default, and the search's trials take a coarser mesh. The other cells' meshes are about as dense. The other methods are such single points on r²SCAN's lowest structures, scaled to their own volume of Mo: PBEsol (360 eV, lengths × 0.9932) and RPBE (360 eV, lengths × 1.008). Neighbours are an element's atoms up to 1.25 times as far as its nearest. A segregation energy is a form's energy less that of the guest's lowest form in the perfect crystal, so a negative one means that the boundary binds it. Whether the guest would dissolve or precipitate isn't tested.", "known_errors": "In our tests on 14 cases in metals, twice the area moved the lowest segregation energy by 0.04 eV on average (6% of the mean size, and at most 0.20 eV), and the change in the work of separation by 0.05 eV on average (5% of the mean size, and at most 0.39 eV). Harder searches on other potentials found a form over 0.05 eV lower, in the bulk or at the boundary, in none of 40 random cases, and on the faces in 1 of 40.", "lab_check": "This sort missed its lab check, of segregation energies in metals. Differences between guests' enthalpies in one metal were off by 0.43 eV, or 139% of their measured size. The median of three of our higher-energy boundaries stood for a polycrystal. Ours is the lowest site's energy at 0 K, while a measurement is made hot, and averages over many sites.", "clean_boundary": {"method": "r²SCAN", "crystal": "bcc", "sigma": 3, "disorientation_deg": 60.0, "energy_J_m2": 2.026, "excess_volume_A": 0.26, "work_of_separation_J_m2": 4.41, "roomiest_hole_radius_A": 2.1, "roomiest_hole_radius_in_the_bulk_A": 1.76, "repeat_in_coincidence_cells": 1, "found_by": "A search of 2,861 trials on interatomic potentials, ranked by the learned PET-MAD, varied the grains' slide, the boundary's number of atoms and its repeat, at the crystal's composition. r²SCAN relaxed the lowest candidates, and this is the lowest of those that ended soundly, or the simplest that ties with it. Another form lies within 3% of its energy."}, "in_the_perfect_crystal": [{"form": "in place of Mo", "r²SCAN": {"site_without_the_guest": {"neighbours": "14 Mo at a mean 2.91 Å", "Voronoi_volume_A3": 15.6}, "guest_to_neighbours_A": {"Mo": [2.76, 2.76, 2.76, 2.76, 2.76, 2.76, 2.76, 2.77, 3.1, 3.1, 3.1, 3.1, 3.11, 3.11]}, "guest_Voronoi_volume_A3": 15.9, "largest_move_of_the_host_A": 0.05, "guest_Bader_charge_e": -0.96}}], "at_the_boundary": [{"form": "in place of Mo, 1.2 Å from the plane (the tightest site)", "r²SCAN": {"site_without_the_guest": {"neighbours": "10 Mo at a mean 2.77 Å", "Voronoi_volume_A3": 15.4}, "guest_to_neighbours_A": {"Mo": [2.46, 2.5, 2.63, 2.64, 2.64, 2.86, 2.9, 2.91, 2.94, 2.94, 3.01]}, "guest_Voronoi_volume_A3": 15.1, "largest_move_of_the_host_A": 0.14, "guest_Bader_charge_e": -1.16, "segregation_energy_eV": -1.39}}, {"form": "in place of Mo, on the plane (the roomiest site)", "r²SCAN": {"site_without_the_guest": {"neighbours": "14 Mo at a mean 3.00 Å", "Voronoi_volume_A3": 18.1}, "guest_to_neighbours_A": {"Mo": [2.76, 2.77, 2.84, 2.85, 2.85, 2.86, 2.95, 2.96, 3.1, 3.12, 3.18, 3.2, 3.25, 3.26]}, "guest_Voronoi_volume_A3": 18.1, "largest_move_of_the_host_A": 0.05, "guest_Bader_charge_e": -0.85, "segregation_energy_eV": -1.19}}, {"form": "in place of Mo, 1.9 Å from the plane", "r²SCAN": {"site_without_the_guest": {"neighbours": "13 Mo at a mean 2.93 Å", "Voronoi_volume_A3": 17.0}, "guest_to_neighbours_A": {"Mo": [2.61, 2.64, 2.65, 2.8, 2.82, 2.84, 2.88, 3.02, 3.09, 3.13, 3.21, 3.24, 3.26]}, "guest_Voronoi_volume_A3": 17.1, "largest_move_of_the_host_A": 0.07, "guest_Bader_charge_e": -0.82, "segregation_energy_eV": -0.61}}, {"form": "interstitial, on the plane", "r²SCAN": {"nearest_site_of_the_clean_cell_A": 1.91, "guest_to_neighbours_A": {"Mo": [2.33, 2.33, 2.66, 2.67, 2.67, 2.81, 2.82, 2.86, 2.87]}, "guest_Voronoi_volume_A3": 14.0, "largest_move_of_the_host_A": 0.42, "guest_Bader_charge_e": -1.08, "segregation_energy_eV": -0.44}}], "lowest_form": {"segregation_energy_eV": {"r²SCAN": -1.39, "PBEsol": -1.3, "RPBE": -1.24}, "agreement": "The methods agree on the sign. In r²SCAN, PBEsol and RPBE the boundary binds the guest. They span 0.15 eV, or 11% of the largest."}, "cohesion": {"method": "The cell is parted at the weakest cut that was found for the clean boundary (others may be as weak) by 13 Å of vacuum, with a dipole correction, and relaxed. The change in the work of separation is the guest's energy on the faces less that in its lowest form at the boundary (Rice and Wang's measure), so a positive one strengthens it and a negative one embrittles it. This is ideal brittle parting, with no plasticity, and it matters only as far as the guest gathers there. r²SCAN relaxed 3 of the potential's forms on the faces.", "lab_check": "This sort passed its lab check, of the sign of a guest's effect on cohesion in metals. Most of those measurements are loose, and the size of the change is unchecked.", "with_the_guest_in_its_lowest_form_on_or_just_under_either_face": {"form": "in place of Mo, in the outermost plane of a face", "r²SCAN": {"site_without_the_guest": {"neighbours": "7 Mo at a mean 2.76 Å"}, "guest_to_neighbours_A": {"Mo": [2.49, 2.69, 2.69, 2.69, 2.96, 2.96, 2.96]}, "largest_move_of_the_host_A": 0.07, "guest_Bader_charge_e": -0.8, "change_in_work_function_eV": 0.08, "segregation_energy_eV": -1.24}, "change_in_work_of_separation_eV_per_guest": {"r²SCAN": 0.14, "PBEsol": 0.16, "RPBE": 0.01}, "at_this_coverage": {"r²SCAN": {"J_m2": 0.03, "percent_of_the_clean_work": 0.7}}, "agreement": "In r²SCAN and PBEsol it raises the work of separation of the boundary. In RPBE the value is within 0.05 eV of zero. They span 0.15 eV, or 94% of the largest."}, "with_the_guest_left_where_that_cut_finds_it": "the same form"}, "structure": {"about": "The lowest form at the boundary, relaxed in r²SCAN, in Å, from the guest outwards. The boundary is normal to z.", "cell": [[8.912, 0.0, 0.0], [4.456, 7.718, 0.0], [0.0, 0.0, 27.811]], "atoms": "Rh 0.00 0.00 0.00; Mo 0.08 -0.17 2.45; Mo -0.01 0.03 -2.50; Mo -0.01 -2.58 -0.48; Mo -2.24 1.32 -0.45; Mo 2.24 1.33 -0.46; Mo 0.04 2.48 1.42; Mo 2.19 -1.24 -1.45; Mo -2.21 -1.23 -1.45; Mo -0.01 2.56 -1.44; Mo -2.19 -1.38 1.41; Mo 2.28 -1.38 1.40; Mo -2.12 1.08 3.31; Mo -0.01 -2.53 -3.29; Mo 2.29 1.08 3.29; Mo 2.21 1.32 -3.29; Mo -2.23 1.32 -3.29; Mo 0.09 -2.73 3.26; Mo 2.22 -3.83 0.16; Mo -2.23 -3.83 0.16; Mo 4.45 0.02 0.16; Mo 0.10 2.36 4.23; Mo 2.23 -1.25 -4.20; Mo -2.25 -1.25 -4.20; Mo -2.12 3.65 2.58; Mo -2.12 -1.48 4.21; Mo -0.01 2.62 -4.20; Mo 2.31 -1.48 4.21; Mo 2.31 3.65 2.58; Mo 2.22 -3.84 -2.39; Mo -2.24 -3.83 -2.39; Mo 4.45 0.04 -2.38; Mo -4.36 -0.20 2.58; Mo -0.01 0.04 -5.14; Mo 0.09 -0.20 5.14; Mo -4.46 -2.55 -0.51; Mo 4.50 2.49 1.42; Mo 4.45 2.60 -1.48; Mo -4.47 -2.54 -3.27; Mo -4.37 -2.76 3.31; Mo -2.13 1.08 6.05; Mo -0.01 -2.53 -6.02; Mo 2.22 1.33 -6.02; Mo -2.24 1.33 -6.02; Mo 2.32 1.08 6.05; Mo 4.45 2.61 -4.19; Mo 4.55 2.37 4.23; Mo 0.10 -2.77 6.04; Mo -2.14 3.67 5.16; Mo 2.32 3.66 5.16; Mo 2.22 -3.82 -5.11; Mo -4.37 -0.19 5.16; Mo -2.24 -3.82 -5.11; Mo 4.44 0.04 -5.11; Mo 0.10 2.37 6.95; Mo 2.22 -1.25 -6.95; Mo -2.24 -1.25 -6.95; Mo -2.13 -1.49 6.95; Mo -0.01 2.62 -6.94; Mo 2.32 -1.49 6.95; Mo -0.01 0.05 -7.85; Mo 0.10 -0.20 7.86; Mo -4.47 -2.53 -6.03; Mo -4.36 -2.77 6.05; Mo 4.55 2.37 6.95; Mo 4.44 2.61 -6.95; Mo -2.13 3.65 7.87; Mo 2.32 3.65 7.87; Mo -4.36 -0.20 7.87; Mo 2.21 -3.81 -7.85; Mo -2.24 -3.81 -7.85; Mo 4.44 0.05 -7.85; Mo -2.13 1.08 8.78; Mo -0.01 -2.53 -8.74; Mo 2.22 1.33 -8.75; Mo -2.24 1.33 -8.75; Mo 2.32 1.08 8.78; Mo 0.10 -2.78 8.78; Mo 0.10 2.36 9.70; Mo 2.21 -1.24 -9.67; Mo -2.24 -1.24 -9.67; Mo -0.01 2.62 -9.67; Mo -2.13 -1.50 9.70; Mo 2.32 -1.50 9.70; Mo -4.47 -2.53 -8.74; Mo -4.36 -2.78 8.78; Mo 0.10 -0.21 10.61; Mo -0.01 0.04 -10.62; Mo 4.44 2.62 -9.67; Mo 4.55 2.36 9.70; Mo -2.13 3.65 10.60; Mo 2.33 3.65 10.60; Mo -4.36 -0.21 10.60; Mo 2.22 -3.82 -10.62; Mo -2.24 -3.82 -10.62; Mo 4.45 0.04 -10.62; Mo -0.01 -2.52 -11.32; Mo 2.21 1.34 -11.32; Mo -2.24 1.34 -11.32; Mo -2.13 1.08 11.49; Mo 2.32 1.08 11.49; Mo 0.10 -2.78 11.49; Mo -4.47 -2.52 -11.32; Mo -4.36 -2.78 11.49; Mo 0.10 2.36 12.43; Mo -2.13 -1.50 12.43; Mo 2.33 -1.50 12.43; Mo 0.04 2.49 -12.53; Mo -2.18 -1.37 -12.53; Mo 2.27 -1.37 -12.53; Mo 0.09 -0.21 13.37; Mo 4.55 2.36 12.43; Mo 4.50 2.49 -12.53; Mo -2.13 1.07 -13.74; Mo 2.33 1.07 -13.74; Mo -2.13 3.65 13.37; Mo 0.10 -2.79 -13.74; Mo 2.32 3.65 13.37; Mo -4.36 -0.21 13.37; Mo -4.36 -2.79 -13.74"}, "run_times": ["relaxations with the learned potential PET-MAD, which propose the guest's sites, 3 runs (120 to 128 atoms): 74 to 96 s each on 16 vCPUs (AMD EPYC, Intel Xeon).", "r²SCAN relaxation, 12 runs (120 to 129 atoms): 177 to 1,540 s each on 8 vCPUs (AMD EPYC, AMD EPYC 9755, Intel Xeon).", "r²SCAN single point, with a search for lower electronic states, in the DFT code, 8 runs (120 to 128 atoms): 340 to 1,353 s each on 16 vCPUs (AMD EPYC, Intel Xeon).", "PBEsol stresses of the perfect crystal, for its lattice, in the DFT code (1 atoms): 5 s on 16 vCPUs (AMD EPYC).", "PBEsol single point, with a search for lower electronic states, in the DFT code, 2 runs (120 to 128 atoms): 243 to 315 s each on 16 vCPUs (AMD EPYC).", "PBEsol single point, with a search for lower electronic states, in the DFT code, 2 runs (120 to 128 atoms): 25 s each on one H200.", "RPBE stresses of the perfect crystal, for its lattice, in the DFT code (1 atoms): 4 s on 16 vCPUs (AMD EPYC).", "RPBE single point, with a search for lower electronic states, in the DFT code, 2 runs (120 to 128 atoms): 282 to 309 s each on 16 vCPUs (AMD EPYC, Intel Xeon).", "RPBE single point, with a search for lower electronic states, in the DFT code, 3 runs (120 to 128 atoms): 15 to 25 s each on one H200.", "r²SCAN single point, with a search for lower electronic states, in the DFT code, 2 runs (120 atoms): 47 to 62 s each on one H200.", "PBEsol single point, with a search for lower electronic states, in the DFT code, 2 runs (120 atoms): 28 to 30 s each on one H100.", "r²SCAN relaxation, in which at least one calculation stopped for want of memory, 5 runs: 527 to 856 s each on 8 vCPUs (AMD EPYC, Intel Xeon).", "r²SCAN relaxation (120 atoms): 19 s on one H200.", "r²SCAN relaxation, 4 runs (120 to 121 atoms): 334 to 702 s each on 16 vCPUs (AMD EPYC, Intel Xeon).", "r²SCAN single point, with a search for lower electronic states, in the DFT code, 2 runs (120 to 121 atoms): 73 to 74 s each on one H100.", "RPBE single point, with a search for lower electronic states, in the DFT code (120 atoms): 33 s on one H100."]}